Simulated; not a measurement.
{"subject": "a clean grain boundary", "material": "NiSi (MnP type)", "boundary": "(102) twin boundary", "method": "Plane-wave PAW DFT in our DFT code, at 0 K, without vibrations or spin–orbit coupling. The cell is a periodic bicrystal of 80 atoms, with two equivalent boundaries about 12 Å apart. r²SCAN relaxed its atoms (to 0.01 eV/Å, from a shaken start in place of the program's test for saddles) and its third vector, with the other two held at r²SCAN's bulk lattice. The boundary's energy is the bicrystal's excess over the perfect crystal, on the same k-points in the plane. The work of separation is the energy to part one boundary into two faces in 2 times its repeat, so it has no plastic work and no larger reconstruction. The faces are as the cut leaves them, and may keep part of the boundary. They may also be rough, or rebuild within that repeat as they relax. r²SCAN relaxed the faces on a coarser mesh, and their energy is on one as fine as the bicrystal's. Wherever its k-points in the plane aren't the bicrystal's, the work counts from a further single point of the bicrystal on them. The values in PBEsol and RPBE are single points on r²SCAN's structures, scaled evenly to each method's own bulk volume. The bicrystal's mesh has 84 k-points, a Gaussian smearing of 0.15 eV is extrapolated to none, and the smooth cutoff's middle is 480 eV in r²SCAN, 450 eV in PBEsol and 450 eV in RPBE. The search for lower electronic states was on for these energies.", "search": "Potentials only proposed the structures. 1,209 trials, many with annealing, varied the grains' slide and the boundary's number of atoms, in repeats of up to 2 coincidence cells, at the crystal's own composition. Most ran on the learned potential NEP89, and the learned potential PET-MAD ranked the best. The first two searches, which were independent, ended on the same energy. r²SCAN relaxed 3 candidates, and this is the lowest that ended soundly, or the simplest within 0.003 J/m² plus 0.7% of it. The cut is the weaker in r²SCAN of the two weakest that the potential found in 712 trials, in the boundary's own repeat and a larger one. It tried flat and wavy cuts, and others from annealing which side each atom goes to, on a fitted count of broken bonds.", "lab_check": "Our energies of conducting compounds' boundaries have no lab check, as we found no usable measurement.", "our_tests": "These are of samples from all our crystals. Of 62 boundaries searched again, about three times as long and from other seeds, 4 fell by 3 to 5% in energy and no other by over 1%. In 30, grains 1.7 times as thick changed the energy by 1.3% on average (at most 6.5%), and the excess volume by 0.03 Å (10% of its mean). Relaxing 13 again, with no symmetry and the program's own tolerances and test for saddles, left 12 within 0.5%, while one grain of the other transformed. On six, VASP's r²SCAN was within 3% of our DFT code's in the work of separation, and in the energy within 4%, or 0.003 J/m² for a twin of 0.02.", "doubts": ["Its work of separation is an upper bound, as a larger repeat or a further search may find a weaker cut."], "geometry": {"relation": "The upper grain is the lower one turned by 180° about the boundary's normal.", "disorientation_deg": 57, "lower_grain's_directions": {"x": "[010]", "y": "[-201]"}, "r²SCAN_lattice_constants_A": [5.111, 3.345, 5.569], "space_group": "Pnma", "in_series": ["twins by 180° about the boundary's normal"]}, "boundary_energy_J_m2": {"r²SCAN": 0.639, "PBEsol": 0.639, "RPBE": 0.547}, "work_of_separation_J_m2": {"r²SCAN": 3.38, "PBEsol": 3.61, "RPBE": 2.68}, "agreement": "The methods agree on the sign of the boundary's energy, and span 14% of r²SCAN's value. The methods agree on the sign of the work of separation, and span 28% of r²SCAN's value.", "r²SCAN_plain_faces": {"about": "r²SCAN relaxed the perfect crystal's slab, 14 Å thick or more and in its smallest repeat, at the flat cut on this plane that the potential found weakest. Where the grains' planes differ, it's the mean of their two slabs. The work to those faces is the work of that cleaving less the boundary's energy.", "work_of_cleaving_the_perfect_crystal_J_m2": 4.14, "work_of_separation_to_those_faces_J_m2": 3.5}, "r²SCAN_form": {"about": "A bond joins unlike atoms within 2.94 Å, so any between like atoms go uncounted. An atom is disturbed if its nearest shells, of twelve or more atoms, lie, as a root mean square, over a tenth of the shortest bond from their places in either grain. A hole's radius is the distance from its middle to the nearest nucleus. Counts are for one boundary.", "excess_volume_A3_per_A2": 0.07, "repeat_in_coincidence_cells": 1, "repeat's_area_A2": 38.9, "the_boundary's_plane_is": "a glide plane", "disturbed_atoms_per_nm2": 36.0, "net_bonds_missing_per_nm2": 0.0, "bonds_cut_in_separation_per_nm2": 25.7, "shortest_distances_A": {"bicrystal": {"Ni–Ni": 2.59, "Ni–Si": 2.23, "Si–Si": 2.34}, "bulk": {"Ni–Ni": 2.64, "Ni–Si": 2.26, "Si–Si": 2.65}}, "roomiest_hole's_radius_A": {"bicrystal": 2.14, "bulk": 1.93}}, "r²SCAN_sites": {"about": "The 7 most disturbed of the boundary's unlike sites, and then the bulk's.", "columns": ["element", "height_over_the_boundary_A", "in_each_repeat", "bonds", "shortest_bond_A", "mean_bond_A", "voronoi_volume_A3", "bader_charge_e"], "rows": [["Si", 0.86, 2, 7, 2.28, 2.45, 12.7, 0.46], ["Ni", 1.01, 2, 7, 2.3, 2.45, 12.0, -0.43], ["Si", 1.37, 2, 5, 2.25, 2.33, 12.2, 0.39], ["Si", 1.25, 2, 6, 2.29, 2.36, 12.4, 0.49], ["Ni", 0.29, 2, 6, 2.31, 2.35, 12.0, -0.46], ["Si", 1.62, 2, 6, 2.27, 2.33, 12.2, 0.5], ["Ni", 1.54, 2, 5, 2.23, 2.32, 11.7, -0.48], ["Ni", "bulk", null, 6, 2.26, 2.34, 11.5, -0.53], ["Si", "bulk", null, 6, 2.26, 2.34, 12.3, 0.53]]}, "r²SCAN_other_forms": [{"repeat_in_coincidence_cells": 1, "boundary_energy_J_m2": 0.694, "excess_volume_A3_per_A2": 0.0}, {"repeat_in_coincidence_cells": 1, "boundary_energy_J_m2": 0.849, "excess_volume_A3_per_A2": -0.01}], "r²SCAN_structure": {"about": "The relaxed bicrystal, in Cartesian Å. One boundary lies at z = 12.29, and the other at about 0.", "cell": [[3.345, 0.0, 0.0], [0.0, 11.641, 0.0], [0.0, 0.0, 24.587]], "atoms": ["Ni 0.00 5.45 0.29", "Si 0.00 7.78 0.86", "Ni 0.00 2.94 1.01", "Si 0.00 10.86 1.25", "Si 1.67 1.26 1.37", "Ni 1.67 9.17 1.54", "Si 1.67 4.40 1.62", "Ni 1.67 6.60 2.13", "Ni 0.00 1.04 2.86", "Si 0.00 3.26 3.33", "Ni 0.00 10.12 3.41", "Si 1.67 8.43 3.65", "Si 0.00 6.37 3.70", "Ni 1.67 4.70 3.98", "Si 1.67 11.54 4.11", "Ni 1.67 2.11 4.62", "Ni 0.00 8.19 5.22", "Si 0.00 10.39 5.78", "Ni 0.00 5.63 5.85", "Si 1.67 3.94 6.11", "Si 0.00 1.88 6.18", "Ni 1.67 0.19 6.44", "Si 1.67 7.08 6.51", "Ni 1.67 9.27 7.07", "Ni 0.00 3.71 7.67", "Si 0.00 5.92 8.19", "Ni 0.00 1.12 8.31", "Si 1.67 11.09 8.59", "Si 0.00 9.03 8.64", "Ni 1.67 7.34 8.88", "Si 1.67 2.56 8.96", "Ni 1.67 4.78 9.43", "Ni 0.00 10.86 10.16", "Si 0.00 1.42 10.67", "Ni 0.00 8.29 10.75", "Si 0.00 4.56 10.92", "Si 1.67 6.60 11.04", "Ni 1.67 2.88 11.28", "Si 1.67 9.68 11.43", "Ni 1.67 0.37 12.00", "Ni 0.00 6.19 12.59", "Si 0.00 3.86 13.15", "Ni 0.00 8.70 13.31", "Si 0.00 0.78 13.55", "Si 1.67 10.38 13.66", "Ni 1.67 2.47 13.84", "Si 1.67 7.24 13.92", "Ni 1.67 5.04 14.42", "Ni 0.00 10.60 15.16", "Si 0.00 8.38 15.62", "Ni 0.00 1.52 15.71", "Si 1.67 3.21 15.94", "Si 0.00 5.27 16.00", "Ni 1.67 6.94 16.27", "Si 1.67 0.10 16.40", "Ni 1.67 9.53 16.91", "Ni 0.00 3.45 17.52", "Si 0.00 1.25 18.07", "Ni 0.00 6.01 18.14", "Si 1.67 7.70 18.40", "Si 0.00 9.76 18.48", "Ni 1.67 11.45 18.74", "Si 1.67 4.57 18.81", "Ni 1.67 2.37 19.36", "Ni 0.00 7.93 19.97", "Si 0.00 5.72 20.48", "Ni 0.00 10.52 20.61", "Si 1.67 0.55 20.88", "Si 0.00 2.61 20.94", "Ni 1.67 4.30 21.17", "Si 1.67 9.08 21.26", "Ni 1.67 6.86 21.72", "Ni 0.00 0.78 22.46", "Si 0.00 10.22 22.96", "Ni 0.00 3.35 23.04", "Si 0.00 7.08 23.22", "Si 1.67 5.04 23.34", "Ni 1.67 8.76 23.57", "Si 1.67 1.96 23.73", "Ni 1.67 11.27 24.29"]}, "run_times": ["search for the boundary's low forms, on the learned potential NEP89 (in LAMMPS) and the learned potential PET-MAD, 2 runs: 942 to 957 s each on 16 vCPUs (AMD EPYC).", "r²SCAN relaxation of the bulk, in our DFT code (8 atoms): 140 s on 16 vCPUs (AMD EPYC).", "r²SCAN relaxation of one form of the boundary, with single points of it and of the perfect crystal, in our DFT code, 3 runs (80 atoms): 161 to 232 s each on 16 vCPUs (AMD EPYC).", "r²SCAN single points of the bicrystal and the perfect crystal, in our DFT code, 3 runs (80 atoms): 546 to 777 s each on 16 vCPUs (AMD EPYC).", "search for the weakest cut, on the learned potential PET-MAD, 2 runs (80 to 160 atoms): 51 to 148 s each on 16 vCPUs (AMD EPYC, Intel Xeon).", "r²SCAN relaxation and single point of the cleaved cell, in our DFT code, 2 runs (80 atoms): 874 to 1,118 s each on 16 vCPUs (AMD EPYC).", "search for the weakest cut, by annealing on broken bonds and then on the learned potential PET-MAD, 2 runs (80 to 160 atoms): 162 to 430 s each on 16 vCPUs (AMD EPYC).", "r²SCAN relaxation and single point of the cleaved cell, in our DFT code, 3 runs (48 to 160 atoms): 23 to 93 s each on one H100.", "r²SCAN single point of the bicrystal, on the k-points of its wider cleaved cell, in our DFT code (80 atoms): 21 s on one H100.", "PBEsol relaxation of the bulk, in our DFT code (8 atoms): 64 s on 16 vCPUs (AMD EPYC).", "PBEsol single points of the bicrystal and the perfect crystal, in our DFT code (80 atoms): 262 s on 16 vCPUs (AMD EPYC).", "PBEsol single point of the cleaved cell, in our DFT code (160 atoms): 30 s on one H100.", "PBEsol single point of the bicrystal, on the k-points of its wider cleaved cell, in our DFT code (80 atoms): 17 s on one H100.", "RPBE relaxation of the bulk, in our DFT code (8 atoms): 64 s on 16 vCPUs (AMD EPYC).", "RPBE single points of the bicrystal and the perfect crystal, in our DFT code (80 atoms): 261 s on 16 vCPUs (AMD EPYC).", "RPBE single point of the cleaved cell, in our DFT code (160 atoms): 30 s on one H100.", "RPBE single point of the bicrystal, on the k-points of its wider cleaved cell, in our DFT code (80 atoms): 39 s on one H100.", "search for the perfect crystal's weakest flat cut, on the learned potential PET-MAD (48 atoms): 29 s on 8 vCPUs (Intel Xeon)."]}